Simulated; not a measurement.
{"formula": "SrMo6Se4S4", "space_group": "P1", "property": "orbital make-up of the electronic states", "method": {"name": "r²SCAN, with Löwdin's projections of the states", "program": "our DFT code", "known_error": "In our tests on 61 crystals, our DFT code and VASP agreed within 0.05 eV on a centre and 1 point on a share nine times in ten, but another choice of orbitals often changes a share by 10 to 60% of itself, and typically moves a centre by 0.1 eV, or by 0.3 for an early metal's d and 0.7 for a metal's p."}, "notes": ["Our DFT code projects the states on free atoms' orbitals, made orthogonal by Löwdin's method, and our own script averages over energy, so counts and shares are approximate.", "A shell's centre is the mean energy of the middle 80% of its filled states, over all its element's atoms, and its marks are the means around their 10% and 90% points. Its count includes its share of the bonds, so a formally empty shell has one too.", "Energies are from the Fermi level, and states are counted down to −17 eV. A shell may have gaps between its marks, so its centre is a mean and needn't be a level. Weight in a distant band can pull a mark far out, and the centre too.", "Densities of states are of both spins, and are converged to about 5%, except beside narrow peaks and in dips. Those at the Fermi level are averaged over about 0.1 eV, so beside a steep edge they take in its tail.", "The rest of the states lies in shells that aren't named, such as most elements' outer s, or in no orbital, as between the atoms. Most metals' empty p shells aren't projected on, so their neighbours' counts and shares take in part of that weight.", "The empty d shell of Sr is projected on for the shares, and not for the counts.", "The d shell of Sr is wide enough to take in part of the neighbours' states, so its weight at the Fermi level can be too high.", "These states are calculated without spin–orbit coupling, which would split Se 4p."], "caution": "The crystal's structure or ground state is in some doubt; see the notes after the results.", "values": {"filled_shells": {"Mo 4d": {"electrons_per_atom": 5.1, "centre_eV": -2.54, "lower_mark_eV": -6.4, "upper_mark_eV": -0.5}, "Se 4p": {"electrons_per_atom": 4.5, "centre_eV": -3.38, "lower_mark_eV": -5.4, "upper_mark_eV": -1.3}, "S 3p": {"electrons_per_atom": 4.6, "centre_eV": -3.69, "lower_mark_eV": -5.5, "upper_mark_eV": -1.4}}, "states_at_the_fermi_level_per_eV_per_atom": 0.2, "mean_states_per_eV_per_atom_in_ranges_from_the_fermi_level": {"−1.5 to 0 eV": 0.72, "−0.3 to 0 eV": 0.43, "0 to 0.3 eV": 0.4, "0 to 1.5 eV": 0.089}, "shares_at_the_fermi_level_percent": {"Mo 4d": 63, "Se 4p": 16, "S 3p": 15, "Sr 4d": 1, "the rest": 4}, "states_at_the_fermi_level_per_eV_per_atom_of_its_element": {"Sr 4d": 0.042, "Mo 4d": 0.31, "Se 4p": 0.12, "S 3p": 0.11}}, "structure": {"cell": {"a": 6.798, "b": 6.747, "c": 6.751, "alpha": 91.43, "beta": 89.99, "gamma": 91.03}, "sites": [["Sr", "1a", 0, 0, 0], ["Mo", "1a", 0.2516, 0.4013, 0.4433], ["Mo", "1a", 0.4427, 0.546, 0.7541], ["Mo", "1a", 0.4653, 0.7489, 0.4205], ["Mo", "1a", 0.5783, 0.2229, 0.5799], ["Mo", "1a", 0.599, 0.4277, 0.2478], ["Mo", "1a", 0.7824, 0.5723, 0.5609], ["Se", "1a", 0.1436, 0.733, 0.6195], ["Se", "1a", 0.2715, 0.5961, 0.1217], ["Se", "1a", 0.3931, 0.1007, 0.252], ["Se", "1a", 0.7672, 0.3757, 0.8806], ["S", "1a", 0.2687, 0.2238, 0.7422], ["S", "1a", 0.639, 0.8632, 0.7285], ["S", "1a", 0.7754, 0.7454, 0.2582], ["S", "1a", 0.888, 0.2612, 0.3891]], "relaxed_in": "r²SCAN", "starting_structure": "a guess, made by putting other elements into another crystal's structure, and relaxing or resizing it with learned potentials"}, "ground_state": {"method": "r²SCAN", "program": "our DFT code", "energy_above_hull_meV_per_atom": 0, "magnetic_order": "none"}, "notes_on_the_results": {"notes": ["Within 1.5 eV of the Fermi level the density of states, per eV and atom and averaged over about 0.1 eV, is highest (1.02) at −1.20 eV. It stays above half of that from −1.43 to −0.18 eV. Unaveraged, it is under 0.002, as in a gap or a very light band, from about +0.42 to +1.62 eV.", "The remaining notes are on the crystal's structure and ground state.", "The ground state's bands, in r²SCAN, touch or overlap only slightly, and that functional can close a real gap."]}, "run_times": {"this_property": ["Our DFT code, r²SCAN single point with density of states, 2 runs (15 atoms, 6×6×6 k-mesh, 10×10×10 k-mesh for the density of states): 3.1 to 3.8 min each on 16 vCPUs (AMD EPYC).", "Of these, the runs added for the analysis of the shells (methods run: r²SCAN) used 61 vCPU-minutes.", "Of these, the runs added for the analysis of the Fermi level (methods run: r²SCAN) used 49 vCPU-minutes.", "A calculation may also rest on runs that weren't added for it."]}}